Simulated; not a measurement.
{"formula": "La3Y5O12", "space_group": "P1", "property": "band gap", "method": {"name": "HSE06, without phonons or spin–orbit coupling, but for the values that name the coupling", "program": "dft"}, "notes": ["Coordinates of k are in the reciprocal axes of the conventional cell."], "structure": {"cell": {"a": 9.408, "b": 9.441, "c": 9.445, "alpha": 109.57, "beta": 109.27, "gamma": 109.32}, "sites": [["La", "1a", 0, 0, 0], ["La", "1a", 0.0273, 0.7492, 0.2207], ["La", "1a", 0.2251, 0.9698, 0.6977], ["La", "1a", 0.2866, 0.4686, 0.254], ["La", "1a", 0.5058, 0.9419, 0.4379], ["La", "1a", 0.7777, 0.4645, 0.7449], ["Y", "1a", 0.0022, 0.4958, 0.5035], ["Y", "1a", 0.2469, 0.2236, 0.4767], ["Y", "1a", 0.2548, 0.7129, 0.9662], ["Y", "1a", 0.468, 0.6835, 0.724], ["Y", "1a", 0.5, 0.4378, 0.9396], ["Y", "1a", 0.5421, 0.2554, 0.2214], ["Y", "1a", 0.7157, 0.9709, 0.1839], ["Y", "1a", 0.7513, 0.2195, 0.9732], ["Y", "1a", 0.7532, 0.7172, 0.4664], ["Y", "1a", 0.9682, 0.1847, 0.7167], ["O", "1a", 0.0151, 0.2586, 0.9928], ["O", "1a", 0.022, 0.7472, 0.9556], ["O", "1a", 0.0258, 0.4427, 0.7256], ["O", "1a", 0.2104, 0.4478, 0.4688], ["O", "1a", 0.2231, 0.2382, 0.7197], ["O", "1a", 0.2451, 0.6814, 0.1925], ["O", "1a", 0.2619, 0.7468, 0.7418], ["O", "1a", 0.2917, 0.0027, 0.4836], ["O", "1a", 0.2969, 0.2114, 0.246], ["O", "1a", 0.4805, 0.9882, 0.1924], ["O", "1a", 0.4921, 0.1882, 0.9511], ["O", "1a", 0.4953, 0.6878, 0.9842], ["O", "1a", 0.5096, 0.4567, 0.701], ["O", "1a", 0.5253, 0.4937, 0.2019], ["O", "1a", 0.5347, 0.7277, 0.5227], ["O", "1a", 0.7065, 0.9496, 0.9294], ["O", "1a", 0.7193, 0.1854, 0.7108], ["O", "1a", 0.7424, 0.4787, 0.4911], ["O", "1a", 0.7683, 0.9591, 0.4349], ["O", "1a", 0.7707, 0.4805, 0.0073], ["O", "1a", 0.798, 0.2522, 0.2419], ["O", "1a", 0.9768, 0.9456, 0.7268], ["O", "1a", 0.98, 0.9919, 0.2482], ["O", "1a", 0.9807, 0.6994, 0.435]], "relaxed_in": "r²SCAN", "starting_structure": "a guess, made by putting other elements into another crystal's structure, and relaxing or resizing it with learned potentials"}, "values": {"band_gap_eV": 5.03, "gap_type": "indirect", "valence_top_at": "zone-boundary point k = (0.5, −0.5, 0.5)", "conduction_bottom_at": "Γ", "least_direct_gap_eV": 5.15, "least_direct_gap_at": "Γ", "band_gap_with_spin_orbit_eV": 5.02}, "ground_state": {"method": "r²SCAN", "program": "dft", "energy_above_hull_meV_per_atom": 26, "band_gap_eV": 3.99, "magnetic_order": "none"}, "notes_on_the_results": {"notes": ["The gap with spin–orbit coupling is HSE06's, less the 0.01 eV that the coupling takes from the gap in r²SCAN on this structure."], "on_the_method": {"known_error": "In our tests on crystals other than halides to which it gave 4 to 6 eV, HSE06 missed 14 measured band gaps by 0.4 eV on average, nearly always too narrow, and 28 edges of absorption by as much, either way."}}, "run_times": {"this_property": ["HSE06 single point with band energies (40 atoms, 8 k-points, bands at 4 k-points): 58 s on 32 vCPUs (AMD EPYC).", "r²SCAN+SOC single point with band energies (40 atoms, 3×3×3 k-mesh, with a search for the band edges over many further k-points): 5.9 min on 16 vCPUs (AMD EPYC).", "Together these used 2.1 vCPU-hours.", "Of these, the runs added for a study of the band edges with spin–orbit coupling (methods run: r²SCAN+SOC) used 95 vCPU-minutes.", "A calculation may also rest on runs that weren't added for it."]}}